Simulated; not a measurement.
{"formula": "Pd6AgSb", "space_group": "P4/mmm", "property": "plasma frequency and Fermi velocity", "method": {"name": "r²SCAN", "program": "The DFT code and BoltzTraP2 26.3.1", "known_error": "In our tests on 28 metals, its plasma frequencies missed the measured ones by 13% in the median and were mostly too high, most of all in the magnets Fe and FeSn, at 1.7 and 2.6 times the measured."}, "notes": ["BoltzTraP2 interpolated the bands from 1024 irreducible k-points. The sums over the Fermi surface are at 300 K, without spin–orbit coupling. The plasma frequency is Drude's, unscreened. All electrons are taken to have one mean free path λ, which isn't calculated. Correlations that make electrons heavier are left out."], "structure": {"cell": {"a": 5.606, "c": 4.025}, "sites": [["Pd", "2e", 0, 0.5, 0.5], ["Pd", "4j", 0.2519, 0.2519, 0], ["Ag", "1b", 0, 0, 0.5], ["Sb", "1d", 0.5, 0.5, 0.5]], "relaxed_in": "r²SCAN", "starting_structure": "a guess, made by putting other elements into another crystal's structure, and relaxing or resizing it with learned potentials"}, "values": {"plasma_frequency_eV": 4.34, "rms_fermi_velocity_1e5_m_per_s": 3.94, "resistivity_times_mean_free_path_1e-16_ohm_m2": 12.1, "lowest_plasma_frequency_eV": 4.29, "highest_plasma_frequency_eV": 4.44, "resistivity_times_mean_free_path_along_best_axis_1e-16_ohm_m2": 12.0, "resistivity_times_mean_free_path_along_worst_axis_1e-16_ohm_m2": 12.2}, "ground_state": {"method": "r²SCAN", "program": "dft", "energy_above_hull_meV_per_atom": 23, "magnetic_order": "none"}, "notes_on_the_results": {"notes": ["The plasma frequency is 4.29 eV in the ab plane and 4.44 along c, with a root mean square of 4.34. On their own k-mesh, these sums have 0.73 states per eV and atom at the Fermi level.", "The resistivity times λ is 12.0 × 10⁻¹⁶ Ω m² in the ab plane and 12.2 along c, with a harmonic mean of 12.1."]}, "run_times": {"this_property": ["r²SCAN single point with band energies, 2 runs (8 atoms, 350 k-points): 17 s (bands at 70 k-points) and 26 s (bands at 164 k-points) on 4 vCPUs (AMD EPYC).", "r²SCAN single point with band energies, 5 runs (8 atoms, 350 k-points): from 11 s (bands at 392 k-points) to 18 s (bands at 1,024 k-points) on 16 vCPUs (AMD EPYC), summing to 71 s.", "BoltzTraP2, band interpolation and Boltzmann transport, 4 runs (8 atoms, 8 bands): from 7 s (70 irreducible k-points) to 13 s (1,024 irreducible k-points) on 4 vCPUs (AMD EPYC), summing to 36 s.", "Together these used 24 vCPU-minutes."]}}